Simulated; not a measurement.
{"material": "amorphous Si₇₄Ta₂₆ oxide", "family": "silicate, aluminate and oxynitride glasses", "design": {"Al": 0, "Mg": 0, "Sr": 0, "La": 0, "Y": 0, "Sc": 0, "Ta": 26, "Ti": 0, "nitrogen": 0}, "nominal_atomic_percent": {"Si": 23.64, "Ta": 8.31, "O": 68.05}, "method": "One small cell of this glass, which a learned potential quenched from the melt. r²SCAN in the DFT code relaxed the atoms without spin, in a cell whose volume the potential had set, and HSE06 was run on the result. A gap lies between a cell's highest filled and lowest empty levels at Γ, so tail and defect states count. The formation energy is from the elements' crystals and O₂ and N₂ molecules, with no correction. The quench is many orders of magnitude faster than any real melt's, and the glass has no hydrogen or pores, so a deposited film may be denser or lighter. This composition may crystallise or unmix when it is really melted.", "check_against_measurements": "None of these values has been checked against measurements.", "atoms_in_the_cell": {"O": 53, "Si": 19, "Ta": 6}, "shows_crystalline_order": false, "formation_energy_ev_per_atom": -2.92, "r2scan_gap_ev": 4.162, "hse06_gap_ev": 5.376, "relaxation": {"converged": true, "steps": 8, "energy_change_ev": -0.142, "largest_force_left_ev_per_angstrom": 0.044}, "structure_from_the_learned_potential": {"cubic_cell_side_angstrom": 10.715, "positions_angstrom": {"O": [[2.285, 3.234, 0.364], [7.589, 5.378, 2.674], [7.529, 7.358, 4.55], [5.817, 10.385, 0.958], [9.029, 8.762, 8.293], [4.971, 5.948, 5.475], [4.299, 7.128, 3.417], [10.057, 5.341, 4.0], [9.269, 2.825, 6.284], [10.26, 7.718, 6.283], [0.487, 4.801, 10.162], [4.97, 1.148, 4.196], [0.908, 1.633, 6.685], [3.236, 2.014, 2.423], [9.367, 7.01, 1.565], [4.904, 4.755, 2.668], [8.241, 9.386, 1.587], [10.243, 8.034, 3.8], [3.669, 3.363, 4.7], [1.914, 8.026, 5.313], [0.433, 3.906, 2.097], [0.365, 10.116, 5.233], [4.361, 9.006, 5.252], [7.626, 2.737, 0.714], [7.749, 7.678, 10.406], [2.017, 5.353, 3.647], [8.643, 0.344, 9.727], [6.135, 8.106, 6.907], [5.582, 6.823, 9.11], [3.606, 7.861, 7.47], [0.481, 4.117, 7.507], [6.71, 5.229, 0.184], [7.262, 0.381, 3.229], [2.489, 10.188, 6.76], [9.053, 3.897, 9.085], [3.658, 1.081, 10.677], [10.357, 8.843, 0.066], [10.394, 2.383, 0.052], [6.005, 8.836, 3.006], [4.947, 9.345, 9.153], [0.697, 3.411, 4.839], [7.513, 2.16, 8.244], [7.086, 1.607, 5.608], [4.995, 3.153, 0.766], [0.838, 7.973, 8.609], [3.656, 9.072, 1.663], [9.733, 6.177, 8.335], [2.39, 0.997, 4.631], [6.744, 2.918, 3.299], [2.276, 9.492, 10.233], [0.233, 10.471, 8.786], [8.898, 0.334, 7.062], [5.39, 7.345, 0.916]], "Si": [[1.506, 0.397, 5.837], [3.56, 1.878, 3.996], [10.353, 4.766, 8.765], [0.642, 4.463, 3.61], [3.581, 2.433, 0.89], [6.858, 9.998, 2.143], [6.54, 1.548, 4.096], [5.087, 8.032, 8.165], [6.416, 6.742, 10.499], [8.143, 1.763, 6.808], [9.346, 10.35, 8.443], [0.708, 3.568, 0.514], [10.136, 7.644, 7.868], [4.767, 8.06, 2.204], [3.063, 8.765, 6.216], [0.339, 8.484, 5.103], [8.949, 8.267, 0.643], [0.157, 3.029, 6.326], [0.803, 9.208, 9.675]], "Ta": [[3.866, 5.166, 4.083], [8.593, 2.272, 9.955], [6.498, 4.035, 1.714], [4.087, 10.005, 0.007], [5.732, 7.657, 5.09], [8.89, 6.631, 3.356]]}}, "structure_relaxed_by_dft": {"cubic_cell_side_angstrom": 10.715, "positions_angstrom": {"O": [[2.283, 3.179, 0.332], [7.587, 5.316, 2.718], [7.531, 7.35, 4.55], [5.832, 10.375, 0.956], [9.046, 8.777, 8.284], [5.003, 5.939, 5.469], [4.343, 7.132, 3.454], [10.07, 5.33, 3.979], [9.267, 2.829, 6.261], [10.273, 7.693, 6.286], [0.526, 4.785, 10.123], [4.955, 1.082, 4.242], [0.892, 1.644, 6.671], [3.253, 1.994, 2.419], [9.291, 7.003, 1.576], [4.833, 4.811, 2.564], [8.25, 9.396, 1.608], [10.244, 8.011, 3.804], [3.715, 3.36, 4.636], [1.918, 8.048, 5.316], [0.481, 3.931, 2.066], [0.351, 10.111, 5.268], [4.377, 9.013, 5.255], [7.61, 2.744, 0.722], [7.728, 7.719, 10.4], [2.047, 5.347, 3.661], [8.66, 0.361, 9.744], [6.129, 8.066, 6.917], [5.559, 6.822, 9.115], [3.609, 7.885, 7.462], [0.465, 4.143, 7.458], [6.677, 5.278, 0.227], [7.27, 0.412, 3.228], [2.501, 10.206, 6.739], [9.073, 3.884, 9.08], [3.67, 1.046, 10.683], [10.34, 8.812, 0.052], [10.369, 2.396, 0.052], [6.018, 8.858, 3.026], [4.945, 9.344, 9.164], [0.712, 3.407, 4.807], [7.522, 2.165, 8.25], [7.09, 1.594, 5.618], [4.993, 3.12, 0.764], [0.844, 7.971, 8.609], [3.651, 9.107, 1.717], [9.727, 6.187, 8.363], [2.357, 1.006, 4.61], [6.604, 2.907, 3.293], [2.293, 9.444, 10.247], [0.246, 10.462, 8.825], [8.945, 0.373, 7.094], [5.377, 7.424, 0.909]], "Si": [[1.497, 0.405, 5.837], [3.565, 1.848, 3.992], [10.365, 4.762, 8.744], [0.666, 4.469, 3.584], [3.578, 2.404, 0.886], [6.867, 10.017, 2.147], [6.508, 1.535, 4.12], [5.069, 8.039, 8.177], [6.397, 6.784, 10.505], [8.152, 1.776, 6.816], [9.365, 10.359, 8.467], [0.72, 3.557, 0.481], [10.143, 7.645, 7.872], [4.773, 8.091, 2.243], [3.073, 8.785, 6.202], [0.334, 8.481, 5.102], [8.931, 8.279, 0.644], [0.152, 3.038, 6.295], [0.816, 9.192, 9.685]], "Ta": [[3.9, 5.154, 4.056], [8.583, 2.282, 9.949], [6.481, 4.019, 1.699], [4.092, 9.976, 0.041], [5.737, 7.65, 5.102], [8.873, 6.606, 3.354]]}}, "run_times": ["a learned potential's quench at 7 K/ps in LAMMPS, 4 melts to a run, 4 runs (397 to 404 atoms): 2,493 to 3,990 s each on 4 vCPUs (AMD EPYC, Intel Xeon).", "a learned potential's quench of 6 small cells in LAMMPS (78 atoms): 181 s on 4 vCPUs (AMD EPYC).", "r²SCAN relaxation, 6 runs (78 to 82 atoms): 32 to 181 s each on 16 vCPUs (AMD EPYC, Intel Xeon).", "r²SCAN single point, 6 runs (78 to 82 atoms): 8 to 17 s each on 16 vCPUs (Intel Xeon).", "HSE06 single point, 6 runs (78 to 82 atoms): 22 to 65 s each on 16 vCPUs (Intel Xeon)."]}